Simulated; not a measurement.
{"material": "Pm-3m CuAu₃(100) on Pm-3m BaSnO₃(100)", "family": "metals on semiconductors and insulators", "design": {"substrate": "BaSnO3", "film": "CuAu3", "fit": 1}, "method": "One abrupt interface between two stoichiometric slabs in vacuum, at 0 K, with the film strained to the substrate. Indices are on the axes of each space group's standard setting. Each crystal was relaxed beforehand in r²SCAN+rVV10 in VASP. The learned potential PET-MAD ranked its faces and endings, and with D3 chose the arrangement, and but for magnetic metals and some other magnets set the film's thinning and inner displacements and each slab's far face, which DFT holds as they are. r²SCAN+rVV10 in our DFT code (PAW, 480 eV, dipole correction) relaxed up to 6 Å on each side of the interface, and the same atoms of each slab alone, for up to three pairs of endings. The values are those of the pair with the highest work of separation less the cost of its two cuts, which is the potential's less what the bare slabs gain in DFT. Band edges are those of the unstrained bulk crystals in HSE06, plus any spin–orbit shift from r²SCAN in VASP, lined up by the atoms' potentials in each slab's middle, and followed to the interface along any field there.", "check_against_measurements": {"summary": "The barriers were compared with published measurements on 249 pairs, whatever face was measured and with a pair's two barriers related by its measured gap, and were 0.45 eV off for electrons and 0.53 for holes (root mean square), with the largest misses on wide gaps. Their differences between two substrates under one metal beat predicting none, though for electrons only narrowly without the gaps of over 5 eV, but those between two metals on one substrate didn't: they were 0.44 eV off against 0.38, though 70% of those measured at 0.2 eV or more had the right sign. The works were compared with those of 62 pairs, mostly from liquid drops on ceramics or glass and then raised by 28% (the median by which the solid metals' calculated surface energies exceed their liquids' measured surface tensions), and were 0.76 J/m² too high on average, most of all on nitrides, SiC and diamond, and their differences were worse than predicting none (1.04 against 0.54 J/m²). The dipole is unchecked. Where two metals' barriers were calculated to differ by 0.65 eV or more, the measured difference was typically a third of that, so a ranking of metals is the calculation's, and may not hold in real contacts. The 25 electron barriers that were calculated at 0.6 eV or less, with 1.5 eV or more for holes, were 0.5 eV too low on average. About a fifth of the library was added after this comparison: most of its magnets, ordered alloys and semimetals, every crystal of over 24 atoms, and those with Pr, Nd or a noble gas. Eleven electron barriers with those metals, seven of them Cr's, were then 0.77 eV off, or 0.43 without Cr on BN, which was 2.2 eV too low. Three more were stopped unfinished.", "properties": {"electron barrier": {"bar": "missed, with an error in a change of substrate of 0.63 eV, against a bar of 0.40 and 1.31 for predicting no change", "least_change_taken_as_resolved": "0.65 eV"}, "hole barrier": {"bar": "missed, with an error in a change of substrate of 0.80 eV, against a bar of 0.40 and 1.71 for predicting no change", "least_change_taken_as_resolved": "0.8 eV"}}, "failed": {"a barrier's change between two metals on one substrate": "an error of 0.44 eV, against a bar of 0.40 and 0.38 for predicting no change", "work of separation": "an error in a change of 1.04 J/m², against a bar of 0.45 and 0.54 for predicting no change"}}, "known_limit": "Against measurements of liquid metals on crystals with a gap, this method's works of separation did worse than predicting no change. They are those of ideal, clean faces, and can be many times the measured ones, above all on diamond, SiC and nitrides.", "warnings": ["Nothing tests how far the two crystals would react in time, or whether this interface could be grown. Other faces, endings or oxygen contents can give very different values."], "caution": "Some of these results are doubtful; see the notes after them.", "substrate": {"formula": "BaSnO3", "space_group": "Pm-3m", "lattice_lengths_A": [4.123, 4.123, 4.123], "face": "(100)", "cells_in_the_ending": 1, "outer_planes_before_relaxing": "SnO₂, BaO at 2.1 Å", "on_the_relaxed_bare_face": "each element's outermost atom lies at a depth of 0.0 Å for O, 0.0 Å for Sn and 2.0 Å for Ba", "hse06_gap_eV": 2.58, "r2scan_rvv10_gap_without_spin_orbit_coupling_eV": 1.63, "spin_orbit_coupling_included": true, "bare_ionisation_energy_eV": 6.92, "bare_electron_affinity_eV": 4.34}, "film": {"formula": "CuAu3", "space_group": "Pm-3m", "lattice_lengths_A": [3.999, 3.999, 3.999], "face": "(100)", "cells_in_the_ending": 1, "outer_planes_before_relaxing": "CuAu, Au₂ at 2.0 Å", "on_the_relaxed_bare_face": "each element's outermost atom lies at a depth of 0.0 Å for Au and 0.2 Å for Cu", "note": "The lattice lengths are the unstrained crystal's, and the bare levels the strained film's.", "bare_work_function_eV": 4.99}, "fit": "1 cell of CuAu₃(100) on 1 of BaSnO₃(100), with [001] along [010], in 17.0 Å² and 37 atoms; the film is strained by +3.1% and +3.1% in the plane and −4.6% along its normal", "values": {"electron_barrier_eV": -0.05, "hole_barrier_eV": 2.64, "work_of_separation_J_per_m2": 1.61, "shortest_distance_across_A": 2.11, "interface_dipole_eV": 0.7}, "standard_errors": {"electron_barrier_eV": 0.2, "hole_barrier_eV": 0.2, "interface_dipole_eV": 0.2}, "definitions": {"electron_barrier_eV": "The substrate's conduction edge less the Fermi level.", "hole_barrier_eV": "The Fermi level less the substrate's valence edge.", "work_of_separation_J_per_m2": "The energy to part the interface into two relaxed slabs, with the film still strained.", "shortest_distance_across_A": "The shortest distance between an atom of the substrate and one of the film.", "interface_dipole_eV": "How far joining raises the film's levels against the substrate's, from where a common vacuum level puts them.", "standard_errors": "Rough allowances for tied endings, a field in a slab, charge in r²SCAN's bands or a semimetal's gap on the k-mesh. They aren't statistical, and leave out the method's own error."}, "search": ["the learned potential PET-MAD, with D3's dispersion, relaxed 32 placings of 4 pairs of endings, and has a work of separation of 1.78 J/m² for this one", "BaSnO₃ ends, before relaxing and in one cell of its face, in SnO₂, BaO at 2.1 Å", "CuAu₃ ends, before relaxing and in one cell of its face, in CuAu, Au₂ at 2.0 Å"], "other_endings": ["in the same DFT with CuAu₃ ending in Au₂, CuAu at 2.0 Å, which ranks 0.41 J/m² behind: electron barrier 0.36 eV, hole barrier 2.22 eV, dipole +0.45 eV and work of separation 1.20 J/m², with a bare work function of 5.15 eV for CuAu₃ and Au–O nearest across (its joined cell's furthest atom, of Au, moved 0.09 Å)", "in the same DFT with BaSnO₃ ending in BaO, SnO₂ at 2.1 Å, which ranks 0.74 J/m² behind: electron barrier 0.02 eV, hole barrier 2.57 eV, dipole +2.63 eV and work of separation 0.88 J/m², with a bare ionisation energy of 4.93 eV for BaSnO₃ and Au–O nearest across (its joined cell's furthest atom, of Cu, moved 0.37 Å; less sure, for a field in a slab)"], "bonding": "shortest distance across 2.11 Å (Cu–O, the film's atom first); contacts within 1.17 times their covalent radii and 0.7 Å of both atoms' shortest: Cu–O 5.9 per nm² at 2.11 Å, Au–Sn 5.9 per nm² at 2.79 Å", "structure": {"cell_A": [[4.123, 0.0, 0.0], [0.0, 4.123, 0.0], [0.0, 0.0, 44.8]], "symbols": "Ba O Sn O O Ba O Sn O O Ba O Sn O O Ba O Sn O O Ba O Sn O O Au Au Cu Au Au Au Cu Au Au Au Cu Au", "substrate_atoms": 25, "positions_from_the_learned_potential_A": [[0.0, 4.12, 7.41], [2.06, 2.06, 7.29], [2.06, 2.06, 9.33], [0.0, 2.06, 9.35], [2.06, 4.12, 9.35], [4.12, 4.12, 11.43], [2.06, 2.06, 11.4], [2.06, 2.06, 13.46], [0.0, 2.06, 13.46], [2.06, 0.0, 13.46], [0.0, 0.0, 15.52], [2.06, 2.06, 15.52], [2.06, 2.06, 17.59], [0.0, 2.06, 17.59], [2.06, 0.0, 17.59], [0.0, 0.0, 19.65], [2.06, 2.06, 19.65], [2.06, 2.06, 21.69], [0.0, 2.06, 21.74], [2.07, 0.0, 21.76], [0.0, 0.0, 23.74], [2.06, 2.07, 23.79], [2.08, 2.06, 25.82], [0.0, 2.06, 25.68], [2.13, 0.0, 26.03], [0.24, 0.0, 37.51], [2.3, 2.07, 37.51], [2.3, 0.01, 35.69], [0.24, 2.07, 35.63], [0.24, 0.0, 33.74], [2.3, 2.07, 33.74], [2.3, 0.0, 31.82], [0.24, 2.07, 31.84], [0.24, 0.01, 29.94], [2.33, 2.07, 29.93], [2.3, 0.01, 28.09], [0.32, 2.07, 28.04]], "relaxed_positions_A": [[0.0, 4.12, 7.41], [2.06, 2.06, 7.29], [2.06, 2.06, 9.33], [0.0, 2.06, 9.35], [2.06, 4.12, 9.35], [4.12, 4.12, 11.43], [2.06, 2.06, 11.4], [2.06, 2.06, 13.46], [0.0, 2.06, 13.46], [2.06, 0.0, 13.46], [0.0, 0.0, 15.52], [2.06, 2.06, 15.52], [2.06, 2.06, 17.59], [0.0, 2.06, 17.59], [2.06, 0.0, 17.59], [0.0, 0.0, 19.65], [2.06, 2.06, 19.65], [2.06, 2.06, 21.7], [-0.0, 2.06, 21.69], [2.06, 0.0, 21.72], [-0.01, 0.0, 23.77], [2.05, 2.06, 23.77], [2.06, 2.06, 25.82], [-0.02, 2.06, 25.64], [2.13, 0.0, 26.01], [0.31, 0.0, 37.5], [2.36, 2.07, 37.5], [2.37, 0.01, 35.67], [0.3, 2.06, 35.62], [0.3, 0.0, 33.73], [2.36, 2.07, 33.73], [2.36, 0.0, 31.81], [0.32, 2.06, 31.83], [0.28, 0.0, 29.97], [2.39, 2.06, 29.92], [2.32, 0.0, 28.11], [0.4, 2.06, 28.06]], "largest_force_eV_per_A": 0.059}, "notes_on_the_results": {"warnings": ["The Fermi level has reached r²SCAN's own conduction band, whose carriers hold it back, so the barriers are less sure. The edges are read just behind the relaxed atoms.", "A negative barrier's size isn't reliable, since the edges were corrected after the charge had settled, and the k-mesh misses the band's extremum. It means that there is little or no barrier, and that the other is about the gap."]}, "run_times": ["structure search with the learned potential PET-MAD and D3 (37 atoms): 122 s on 16 vCPUs (AMD EPYC).", "r²SCAN+rVV10 potentials and edges of a bulk crystal in our DFT code (5 atoms): 8 s on 16 vCPUs (AMD EPYC).", "HSE06 band edges of a bulk crystal in our DFT code (5 atoms): 6 s on 16 vCPUs (AMD EPYC).", "r²SCAN+rVV10 relaxation of a slab in our DFT code, 7 runs (12 to 37 atoms): 21 to 191 s each on 16 vCPUs (AMD EPYC, Intel Xeon).", "r²SCAN+rVV10 single point of a slab in our DFT code, 7 runs (12 to 37 atoms): 10 to 124 s each on 16 vCPUs (AMD EPYC, Intel Xeon)."]}